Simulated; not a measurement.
{"material": "Pnma PbBr₂(100) on P4₂/mnm MgTa₂O₆(100)", "family": "junctions of semiconductors and insulators", "design": {"substrate": "MgTa2O6", "film": "PbBr2", "fit": 1}, "method": "One abrupt interface between two stoichiometric slabs in vacuum, at 0 K, with the film strained to the substrate. Indices are on the axes of each space group's standard setting. Each crystal was relaxed beforehand in r²SCAN+rVV10 in VASP. The learned potential PET-MAD ranked its faces and endings, and with D3 chose the arrangement, and but for magnetic metals and some other magnets set the film's thinning and inner displacements and each slab's far face, which DFT holds as they are. r²SCAN+rVV10 in our DFT code (PAW, 480 eV, dipole correction) relaxed up to 6 Å on each side of the interface, and the same atoms of each slab alone, for up to three pairs of endings. The values are those of the pair with the highest work of separation less the cost of its two cuts, which is the potential's less what the bare slabs gain in DFT. Band edges are those of the unstrained bulk crystals in HSE06, plus any spin–orbit shift, lined up by the atoms' potentials in each slab's middle, and followed to the interface along any field there. The spin–orbit shifts of PbBr₂ are HSE06's own, on that build. They're how far the whole zone's edges move, against the mean potential, when the coupling is turned on. The spin–orbit shifts of MgTa₂O₆ are from r²SCAN in VASP.", "check_against_measurements": {"summary": "The valence offsets were compared with published measurements on 103 pairs, whatever face was measured, and the conduction offsets on 40, many of them derived from measured gaps. They were 0.91 and 0.93 eV off (root mean square). Half of the valence offsets were within 0.38 eV, but 19 missed by over 1 eV, and the worst by 3.9 eV. Sorted afterwards, those with a face that is said to be made neutral by a partly filled plane, or with a warning of a field, did no better than predicting no change, and those with a gap of over 6 eV were about 1.2 eV off. The work and the dipole are unchecked. About a fifth of the library was added after this comparison: most of its magnets, ordered alloys and semimetals, every crystal of over 24 atoms, and those with Pr, Nd or a noble gas.", "properties": {"valence offset": {"bar": "missed, with a mean error in a change of 0.92 eV, against a bar of 0.35 and 1.76 for predicting no change", "least_change_taken_as_resolved": "0.95 eV"}, "conduction offset": {"bar": "missed, with a mean error in a change of 0.70 eV, against a bar of 0.35 and 1.42 for predicting no change", "least_change_taken_as_resolved": "0.95 eV"}}}, "warnings": ["Nothing tests how far the two crystals would react in time, or whether this interface could be grown. Other faces, endings or oxygen contents can give very different values."], "caution": "Some of these results are doubtful; see the notes after them.", "substrate": {"formula": "MgTa2O6", "space_group": "P4_2/mnm", "lattice_lengths_A": [4.706, 4.706, 9.176], "face": "(100)", "cells_in_the_ending": 1, "outer_planes_before_relaxing": "O₃, MgTa₂ at 1.0 Å, O₃ at 1.9 Å, O₃ at 2.4 Å", "on_the_relaxed_bare_face": "each element's outermost atom lies at a depth of 0.0 Å for O, 1.0 Å for Mg and 1.1 Å for Ta", "hse06_gap_eV": 4.44, "r2scan_rvv10_gap_without_spin_orbit_coupling_eV": 3.41, "spin_orbit_coupling_included": true, "bare_ionisation_energy_eV": 9.03, "bare_electron_affinity_eV": 4.59}, "film": {"formula": "PbBr2", "space_group": "Pnma", "lattice_lengths_A": [8.011, 4.732, 9.574], "face": "(100)", "cells_in_the_ending": 1, "outer_planes_before_relaxing": "Br, Pb at 1.0 Å, Br₂ at 2.9 Å (the cut goes through a plane of Pb₂, and leaves it partly filled, with Pb)", "on_the_relaxed_bare_face": "each element's outermost atom lies at a depth of 0.0 Å for Br and 1.5 Å for Pb", "note": "The lattice lengths are the unstrained crystal's, and the bare levels the strained film's.", "hse06_gap_eV": 3.39, "r2scan_rvv10_gap_without_spin_orbit_coupling_eV": 3.55, "spin_orbit_coupling_included": true, "bare_ionisation_energy_eV": 7.51, "bare_electron_affinity_eV": 4.11}, "fit": "1 cell of PbBr₂(100) on 1 of MgTa₂O₆(100), with [010] along [010], in 43.2 Å² and 102 atoms; the film is strained by −0.5% and −4.2% in the plane and +3.1% along its normal", "values": {"valence_offset_eV": 1.31, "conduction_offset_eV": 0.27, "work_of_separation_J_per_m2": 0.45, "shortest_distance_across_A": 2.48, "interface_dipole_eV": -0.21, "alignment": "staggered (type II), with the lower conduction edge in MgTa₂O₆ and the higher valence edge in PbBr₂"}, "standard_errors": {}, "definitions": {"valence_offset_eV": "The film's valence edge less the substrate's.", "conduction_offset_eV": "The film's conduction edge less the substrate's.", "work_of_separation_J_per_m2": "The energy to part the interface into two relaxed slabs, with the film still strained.", "shortest_distance_across_A": "The shortest distance between an atom of the substrate and one of the film.", "interface_dipole_eV": "How far joining raises the film's levels against the substrate's, from where a common vacuum level puts them."}, "search": ["the learned potential PET-MAD, with D3's dispersion, relaxed 32 placings of 2 pairs of endings, and has a work of separation of 0.48 J/m² for this one", "MgTa₂O₆ ends, before relaxing and in one cell of its face, in O₃, MgTa₂ at 1.0 Å, O₃ at 1.9 Å, O₃ at 2.4 Å", "PbBr₂ ends, before relaxing and in one cell of its face, in Br, Pb at 1.0 Å, Br₂ at 2.9 Å (the cut goes through a plane of Pb₂, and leaves it partly filled, with Pb)"], "other_endings": [], "bonding": "shortest distance across 2.48 Å (Pb–O, the film's atom first); contacts within 1.17 times their covalent radii and 0.7 Å of both atoms' shortest: Br–Ta 2.3 per nm² at 2.78 Å", "structure": {"cell_A": [[4.706, 0.0, 0.0], [0.0, 9.176, 0.0], [0.0, 0.0, 56.0]], "symbols": "O O O Mg Ta Ta O O O O O O Mg Ta Ta O O O O O O Mg Ta Ta O O O O O O Mg Ta Ta O O O O O O Mg Ta Ta O O O O O O Mg Ta Ta O O O O O O Mg Ta Ta O O O O O O Mg Ta Ta O O O Br Pb Br Br Br Pb Pb Br Br Br Br Pb Pb Br Br Br Br Pb Pb Br Br Br Br Pb Pb Br Br Br Pb Br", "substrate_atoms": 72, "positions_from_the_learned_potential_A": [[2.82, 6.27, 6.69], [2.83, 2.91, 6.7], [3.13, 9.18, 6.83], [2.35, 4.59, 7.67], [2.46, 1.53, 7.8], [2.46, 7.65, 7.8], [1.21, 9.17, 8.42], [1.24, 2.95, 8.66], [1.24, 6.23, 8.66], [3.69, 7.59, 9.21], [3.69, 1.59, 9.21], [3.74, 4.59, 9.24], [0.04, 9.17, 10.09], [0.01, 6.11, 10.12], [0.01, 3.07, 10.12], [0.9, 4.59, 11.01], [0.94, 1.61, 11.05], [0.94, 7.57, 11.05], [3.28, 6.2, 11.53], [3.28, 2.98, 11.53], [3.24, 0.0, 11.58], [2.35, 4.59, 12.47], [2.35, 1.54, 12.47], [2.35, 7.64, 12.47], [1.46, 0.0, 13.37], [1.4, 2.98, 13.42], [1.4, 6.19, 13.42], [3.76, 7.57, 13.88], [3.76, 1.6, 13.88], [3.81, 4.59, 13.93], [0.0, 0.0, 14.83], [0.0, 6.13, 14.83], [0.0, 3.05, 14.83], [0.9, 4.59, 15.72], [0.95, 1.6, 15.78], [0.95, 7.57, 15.78], [3.3, 6.19, 16.23], [3.3, 2.98, 16.23], [3.25, 0.0, 16.28], [2.35, 4.59, 17.18], [2.35, 1.54, 17.18], [2.35, 7.64, 17.18], [1.46, 0.0, 18.08], [1.4, 2.98, 18.13], [1.4, 6.19, 18.13], [3.76, 7.57, 18.58], [3.76, 1.6, 18.58], [3.81, 4.59, 18.64], [0.0, 0.0, 19.53], [0.0, 6.13, 19.53], [0.0, 3.05, 19.53], [0.88, 4.59, 20.44], [0.94, 1.62, 20.49], [0.93, 7.57, 20.47], [3.29, 6.18, 20.94], [3.29, 2.98, 20.98], [3.26, 0.04, 21.01], [2.37, 4.6, 21.93], [2.33, 1.56, 21.92], [2.4, 7.68, 21.83], [1.4, 9.16, 22.74], [1.28, 3.0, 22.82], [1.37, 6.21, 22.8], [3.63, 7.54, 23.3], [3.58, 1.62, 23.41], [3.6, 4.6, 23.55], [4.7, 9.13, 24.19], [0.13, 6.11, 24.18], [0.04, 3.04, 24.28], [0.87, 4.59, 25.11], [0.72, 1.55, 25.21], [0.44, 7.51, 25.32], [0.94, 2.37, 49.31], [3.29, 3.28, 47.8], [3.3, 0.96, 46.25], [0.95, 4.06, 45.73], [0.94, 7.58, 45.0], [0.94, 1.5, 44.16], [3.29, 6.12, 43.75], [3.29, 3.01, 43.03], [3.29, 8.43, 42.03], [0.94, 5.45, 41.73], [0.94, 1.66, 40.72], [0.95, 7.78, 39.95], [3.29, 3.2, 39.67], [3.29, 6.25, 38.91], [3.3, 0.87, 37.89], [0.94, 3.85, 37.6], [0.94, 7.64, 36.59], [0.94, 1.52, 35.82], [3.3, 6.1, 35.55], [3.3, 3.06, 34.78], [3.29, 8.43, 33.77], [0.94, 5.45, 33.47], [0.94, 1.66, 32.49], [0.94, 7.79, 31.72], [3.29, 3.23, 31.28], [3.3, 6.34, 30.5], [3.28, 0.7, 29.67], [0.94, 3.84, 29.41], [0.88, 1.54, 27.6], [3.25, 3.21, 26.66]], "relaxed_positions_A": [[2.82, 6.27, 6.69], [2.83, 2.91, 6.7], [3.13, 9.18, 6.83], [2.35, 4.59, 7.67], [2.46, 1.53, 7.8], [2.46, 7.65, 7.8], [1.21, 9.17, 8.42], [1.24, 2.95, 8.66], [1.24, 6.23, 8.66], [3.69, 7.59, 9.21], [3.69, 1.59, 9.21], [3.74, 4.59, 9.24], [0.04, 9.17, 10.09], [0.01, 6.11, 10.12], [0.01, 3.07, 10.12], [0.9, 4.59, 11.01], [0.94, 1.61, 11.05], [0.94, 7.57, 11.05], [3.28, 6.2, 11.53], [3.28, 2.98, 11.53], [3.24, 0.0, 11.58], [2.35, 4.59, 12.47], [2.35, 1.54, 12.47], [2.35, 7.64, 12.47], [1.46, 0.0, 13.37], [1.4, 2.98, 13.42], [1.4, 6.19, 13.42], [3.76, 7.57, 13.88], [3.76, 1.6, 13.88], [3.81, 4.59, 13.93], [0.0, 0.0, 14.83], [0.0, 6.13, 14.83], [0.0, 3.05, 14.83], [0.9, 4.59, 15.72], [0.95, 1.6, 15.78], [0.95, 7.57, 15.78], [3.3, 6.19, 16.23], [3.3, 2.98, 16.23], [3.25, 0.0, 16.28], [2.35, 4.59, 17.18], [2.35, 1.54, 17.18], [2.35, 7.64, 17.18], [1.46, 0.0, 18.08], [1.4, 2.98, 18.13], [1.4, 6.19, 18.13], [3.76, 7.57, 18.58], [3.76, 1.6, 18.58], [3.81, 4.59, 18.64], [0.0, 0.0, 19.53], [0.0, 6.13, 19.53], [0.0, 3.05, 19.53], [0.89, 4.59, 20.43], [0.94, 1.62, 20.48], [0.94, 7.57, 20.47], [3.29, 6.18, 20.93], [3.3, 2.98, 20.97], [3.26, 0.04, 21.01], [2.37, 4.6, 21.93], [2.33, 1.57, 21.93], [2.4, 7.68, 21.84], [1.4, 9.17, 22.73], [1.28, 2.99, 22.82], [1.36, 6.21, 22.79], [3.63, 7.54, 23.3], [3.58, 1.63, 23.41], [3.62, 4.59, 23.55], [4.71, 9.13, 24.2], [0.13, 6.11, 24.19], [0.06, 3.03, 24.31], [0.89, 4.58, 25.1], [0.72, 1.54, 25.21], [0.44, 7.5, 25.31], [0.95, 2.33, 49.26], [3.29, 3.24, 47.76], [3.3, 0.92, 46.2], [0.95, 4.01, 45.69], [0.94, 7.54, 44.95], [0.94, 1.46, 44.12], [3.29, 6.07, 43.71], [3.3, 2.97, 42.98], [3.3, 8.39, 41.98], [0.95, 5.41, 41.68], [0.95, 1.62, 40.67], [0.95, 7.74, 39.91], [3.3, 3.15, 39.62], [3.3, 6.2, 38.86], [3.3, 0.83, 37.85], [0.95, 3.81, 37.56], [0.95, 7.6, 36.54], [0.95, 1.47, 35.78], [3.3, 6.06, 35.5], [3.3, 3.01, 34.74], [3.3, 8.39, 33.72], [0.95, 5.41, 33.42], [0.94, 1.64, 32.44], [0.94, 7.76, 31.71], [3.29, 3.25, 31.35], [3.3, 6.33, 30.46], [3.29, 0.7, 29.64], [0.94, 3.83, 29.4], [0.87, 1.54, 27.69], [3.26, 3.21, 26.64]], "largest_force_eV_per_A": 0.057}, "notes_on_the_results": {"warnings": ["PbBr₂'s bare levels, and so the dipole, are those of its partly filled plane, and may be far from a real surface's. So may the line-up, where the crystals hardly bond.", "The comparison with measurements had no search of the whole zone, and took every spin–orbit shift from r²SCAN, so it doesn't test how the edges of PbBr₂ are found here."]}, "run_times": ["structure search with the learned potential PET-MAD and D3 (102 atoms): 339 s on 16 vCPUs (AMD EPYC).", "r²SCAN+rVV10 potentials and edges of a bulk crystal in our DFT code, 2 runs (12 to 18 atoms): 5 to 7 s each on 16 vCPUs (AMD EPYC).", "HSE06 band edges of a bulk crystal in our DFT code, 2 runs (12 to 18 atoms): 11 to 15 s each on 16 vCPUs (AMD EPYC, Intel Xeon).", "r²SCAN+rVV10 relaxation of a slab in our DFT code, 3 runs (30 to 102 atoms): 33 to 375 s each on 16 vCPUs (Intel Xeon).", "r²SCAN+rVV10 single point of a slab in our DFT code, 3 runs (30 to 102 atoms): 25 to 158 s each on 16 vCPUs (Intel Xeon).", "HSE06 band edges of MgTa₂O₆, at listed points and over the zone, in our DFT code (18 atoms): 14 s on 16 vCPUs (AMD EPYC).", "HSE06 band edges of PbBr₂, at listed points and over the zone, in our DFT code (12 atoms): 16 s on 16 vCPUs (AMD EPYC).", "HSE06 band edges of PbBr₂ over the zone, without and with spin–orbit coupling, each started from r²SCAN, in our DFT code (12 atoms): 86 s on 16 vCPUs (Intel Xeon)."]}